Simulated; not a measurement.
{"material": "R-3m CuRhO₂(10-14) on P4₂/mnm SnO₂(110)", "family": "junctions of semiconductors and insulators", "design": {"substrate": "SnO2", "film": "CuRhO2", "fit": 1}, "method": "One abrupt interface between two stoichiometric slabs in vacuum, at 0 K, with the film strained to the substrate. Indices are on the axes of each space group's standard setting. Each crystal was relaxed beforehand in r²SCAN+rVV10 in VASP. The learned potential PET-MAD ranked its faces and endings, and with D3 chose the arrangement, and but for magnetic metals and some other magnets set the film's thinning and inner displacements and each slab's far face, which DFT holds as they are. r²SCAN+rVV10 in our DFT code (PAW, 480 eV, dipole correction) relaxed up to 6 Å on each side of the interface, and the same atoms of each slab alone, for up to three pairs of endings. The values are those of the pair with the highest work of separation less the cost of its two cuts, which is the potential's less what the bare slabs gain in DFT. That pair's bare film is then compared, by its shape, with a table, made once beforehand, of the substrates that this library's calculations relaxed for the same cut of its face. Here the most like of them lies clearly above the lowest in a cell that tiles this one, of those with no more paired anions. So the film is also started from that lowest slab, strained to fit, and relaxed and run in the same way as the search's. It ends 0.42 J/m² lower, so the work of separation, the film's bare levels and the dipole are that film's. The field that carries the film's band edges to the interface in the joined cell is still fitted with the search's own film. Band edges are those of the unstrained bulk crystals in HSE06, plus any spin–orbit shift, lined up by the atoms' potentials in each slab's middle, and followed to the interface along any field there. The spin–orbit shifts of SnO₂ and CuRhO₂ are from r²SCAN in VASP.", "check_against_measurements": {"summary": "The valence offsets were compared with published measurements on 103 pairs, whatever face was measured, and the conduction offsets on 40, many of them derived from measured gaps. They were 0.91 and 0.93 eV off (root mean square). Half of the valence offsets were within 0.38 eV, but 19 missed by over 1 eV, and the worst by 3.9 eV. Sorted afterwards, those with a face that is said to be made neutral by a partly filled plane, or with a warning of a field, did no better than predicting no change, and those with a gap of over 6 eV were about 1.2 eV off. The work and the dipole are unchecked. About a fifth of the library was added after this comparison: most of its magnets, ordered alloys and semimetals, every crystal of over 24 atoms, and those with Pr, Nd or a noble gas.", "properties": {"valence offset": {"bar": "missed, with a mean error in a change of 0.92 eV, against a bar of 0.35 and 1.76 for predicting no change", "least_change_taken_as_resolved": "0.95 eV"}, "conduction offset": {"bar": "missed, with a mean error in a change of 0.70 eV, against a bar of 0.35 and 1.42 for predicting no change", "least_change_taken_as_resolved": "0.95 eV"}}}, "known_limit": "Our DFT code often warns that a k-mesh, which is shifted off Γ, lacks the crystal's symmetry. For 107 bulk crystals with that warning, the HSE06 gaps were within 0.1 eV of VASP's. Its effect on the slabs is untested.", "warnings": ["Nothing tests how far the two crystals would react in time, or whether this interface could be grown. Other faces, endings or oxygen contents can give very different values."], "caution": "Some of these results are doubtful; see the notes after them.", "substrate": {"formula": "SnO2", "space_group": "P4_2/mnm", "lattice_lengths_A": [4.752, 4.752, 3.205], "face": "(110)", "cells_in_the_ending": 1, "outer_planes_before_relaxing": "O, Sn₂O₂ at 1.3 Å, O at 2.6 Å", "on_the_relaxed_bare_face": "each element's outermost atom lies at a depth of 0.0 Å for O and 1.2 Å for Sn", "hse06_gap_eV": 2.85, "r2scan_rvv10_gap_without_spin_orbit_coupling_eV": 1.75, "spin_orbit_coupling_included": true, "bare_ionisation_energy_eV": 9.12, "bare_electron_affinity_eV": 6.27}, "film": {"formula": "CuRhO2", "space_group": "R-3m", "lattice_lengths_A": [3.072, 3.072, 17.074], "face": "(10-14)", "cells_in_the_ending": 1, "outer_planes_before_relaxing": "O, CuRh at 1.3 Å, O at 2.3 Å, O at 2.6 Å", "on_the_relaxed_bare_face": "each element's outermost atom lies at a depth of 0.0 Å for O, 0.8 Å for Cu and 0.9 Å for Rh", "note": "The lattice lengths are the unstrained crystal's, and the bare levels the strained film's.", "hse06_gap_eV": 2.27, "r2scan_rvv10_gap_without_spin_orbit_coupling_eV": 1.0, "spin_orbit_coupling_included": true, "bare_ionisation_energy_eV": 6.79, "bare_electron_affinity_eV": 4.52}, "fit": "1 cell of CuRhO₂(10-14) on 1 of SnO₂(110), with [1-210] along [001], in 21.5 Å² and 76 atoms; the film is strained by +4.3% and +0.2% in the plane and −2.4% along its normal", "values": {"valence_offset_eV": 2.48, "conduction_offset_eV": 1.9, "work_of_separation_J_per_m2": 2.06, "shortest_distance_across_A": 1.85, "interface_dipole_eV": 0.15, "alignment": "staggered (type II), with the lower conduction edge in SnO₂ and the higher valence edge in CuRhO₂"}, "standard_errors": {"valence_offset_eV": 0.2, "conduction_offset_eV": 0.2, "interface_dipole_eV": 0.2}, "definitions": {"valence_offset_eV": "The film's valence edge less the substrate's.", "conduction_offset_eV": "The film's conduction edge less the substrate's.", "work_of_separation_J_per_m2": "The energy to part the interface into two relaxed slabs, with the film still strained.", "shortest_distance_across_A": "The shortest distance between an atom of the substrate and one of the film.", "interface_dipole_eV": "How far joining raises the film's levels against the substrate's, from where a common vacuum level puts them.", "standard_errors": "Rough allowances for tied endings, a field in a slab, charge in r²SCAN's bands or a semimetal's gap on the k-mesh. They aren't statistical, and leave out the method's own error."}, "search": ["the learned potential PET-MAD, with D3's dispersion, relaxed 32 placings, and has a work of separation of 2.40 J/m² for this one, against its own bare slabs", "SnO₂ ends, before relaxing and in one cell of its face, in O, Sn₂O₂ at 1.3 Å, O at 2.6 Å", "CuRhO₂ ends, before relaxing and in one cell of its face, in O, CuRh at 1.3 Å, O at 2.3 Å, O at 2.6 Å"], "other_endings": [], "bonding": "shortest distance across 1.85 Å (Cu–O, the film's atom first); contacts within 1.17 times their covalent radii and 0.7 Å of both atoms' shortest: Cu–O 4.6 per nm² at 1.85 Å, O–Sn 4.6 per nm² at 1.98 Å, Rh–O 4.6 per nm² at 2.06 Å", "structure": {"cell_A": [[3.205, 0.0, 0.0], [0.0, 6.72, 0.0], [0.0, 0.0, 56.0]], "symbols": "O Sn Sn O O O O Sn Sn O O O O Sn Sn O O O O Sn Sn O O O O Sn Sn O O O O Sn Sn O O O O Cu Rh O O Cu Rh O O Cu Rh O O Cu Rh O O Cu Rh O O Cu Rh O O Cu Rh O O Cu Rh O O Cu Rh O O Cu Rh O", "substrate_atoms": 36, "positions_from_the_learned_potential_A": [[3.2, 0.0, 7.09], [3.2, 3.36, 8.53], [1.6, 6.72, 8.26], [1.6, 2.11, 8.26], [1.6, 4.6, 8.26], [0.0, 6.72, 9.7], [3.2, 3.36, 10.52], [3.2, 6.72, 11.75], [1.6, 3.36, 11.84], [1.6, 5.4, 11.8], [1.6, 1.31, 11.8], [0.0, 3.36, 13.09], [0.0, 0.0, 13.84], [0.0, 3.36, 15.15], [1.6, 0.0, 15.15], [1.6, 2.05, 15.15], [1.6, 4.67, 15.15], [0.0, 0.0, 16.45], [0.0, 3.36, 17.2], [0.0, 0.0, 18.51], [1.6, 3.36, 18.51], [1.6, 5.41, 18.51], [1.6, 1.31, 18.51], [0.0, 3.36, 19.82], [0.0, 0.0, 20.56], [3.2, 3.36, 21.84], [1.6, 0.01, 21.85], [1.6, 2.08, 21.9], [1.6, 4.66, 21.96], [0.0, 0.1, 23.15], [0.0, 3.18, 24.0], [0.0, 6.62, 25.17], [1.6, 3.31, 25.19], [1.61, 5.33, 24.91], [1.6, 1.24, 25.4], [1.64, 3.51, 27.15], [1.62, 5.47, 48.91], [0.02, 0.89, 47.29], [0.02, 5.3, 47.87], [0.01, 2.65, 46.87], [1.62, 4.9, 46.6], [1.62, 6.45, 45.62], [1.62, 3.13, 45.73], [1.62, 1.34, 44.71], [0.02, 3.55, 44.46], [0.02, 5.1, 43.49], [0.02, 1.74, 43.5], [0.02, 6.65, 42.53], [1.62, 2.14, 42.26], [1.62, 3.69, 41.29], [1.62, 0.33, 41.29], [1.62, 5.24, 40.33], [0.02, 0.73, 40.05], [0.02, 2.28, 39.09], [0.02, 5.64, 39.09], [0.02, 3.83, 38.13], [1.62, 6.04, 37.85], [1.62, 0.87, 36.88], [1.62, 4.23, 36.89], [1.62, 2.42, 35.92], [0.02, 4.63, 35.65], [0.02, 6.18, 34.68], [0.02, 2.82, 34.68], [0.02, 1.01, 33.72], [1.62, 3.22, 33.44], [1.62, 4.78, 32.52], [1.62, 1.4, 32.48], [1.62, 6.31, 31.55], [0.01, 1.78, 31.24], [0.01, 3.29, 30.19], [0.01, 6.68, 30.3], [0.01, 4.88, 29.29], [1.62, 0.38, 29.1], [1.62, 2.01, 28.23], [1.62, 5.36, 28.07], [0.01, 6.1, 27.09]], "relaxed_positions_A": [[3.2, 0.0, 7.09], [3.2, 3.36, 8.53], [1.6, 6.72, 8.26], [1.6, 2.11, 8.26], [1.6, 4.6, 8.26], [0.0, 6.72, 9.7], [3.2, 3.36, 10.52], [3.2, 6.72, 11.75], [1.6, 3.36, 11.84], [1.6, 5.4, 11.8], [1.6, 1.31, 11.8], [0.0, 3.36, 13.09], [0.0, 0.0, 13.84], [0.0, 3.36, 15.15], [1.6, 0.0, 15.15], [1.6, 2.05, 15.15], [1.6, 4.67, 15.15], [0.0, 0.0, 16.45], [0.0, 3.36, 17.2], [0.0, 0.0, 18.51], [1.6, 3.36, 18.51], [1.6, 5.41, 18.51], [1.6, 1.31, 18.51], [0.0, 3.36, 19.82], [0.0, 0.0, 20.56], [3.21, 3.36, 21.86], [1.6, 0.01, 21.86], [1.6, 2.08, 21.87], [1.6, 4.67, 21.93], [0.0, 0.11, 23.14], [0.0, 3.19, 24.0], [0.0, 6.62, 25.18], [1.6, 3.31, 25.22], [1.61, 5.33, 24.88], [1.61, 1.24, 25.38], [1.62, 3.51, 27.18], [1.61, 5.46, 48.93], [0.01, 0.88, 47.31], [0.01, 5.29, 47.9], [0.01, 2.64, 46.89], [1.61, 4.89, 46.62], [1.61, 6.45, 45.65], [1.61, 3.12, 45.75], [1.61, 1.33, 44.73], [0.01, 3.54, 44.48], [0.01, 5.09, 43.52], [0.01, 1.73, 43.52], [0.01, 6.65, 42.56], [1.61, 2.13, 42.28], [1.62, 3.68, 41.31], [1.61, 0.32, 41.32], [1.61, 5.24, 40.35], [0.01, 0.72, 40.08], [0.01, 2.27, 39.11], [0.01, 5.63, 39.11], [0.01, 3.83, 38.15], [1.61, 6.03, 37.87], [1.62, 0.86, 36.91], [1.61, 4.22, 36.91], [1.61, 2.42, 35.95], [0.01, 4.62, 35.67], [0.01, 6.17, 34.7], [0.01, 2.81, 34.71], [0.01, 1.01, 33.74], [1.61, 3.21, 33.46], [1.61, 4.77, 32.54], [1.61, 1.4, 32.5], [1.61, 6.3, 31.57], [0.01, 1.77, 31.26], [0.01, 3.3, 30.24], [0.01, 6.68, 30.33], [0.01, 4.88, 29.32], [1.61, 0.39, 29.12], [1.61, 2.02, 28.26], [1.61, 5.36, 28.09], [0.01, 6.05, 27.08]], "largest_force_eV_per_A": 0.021}, "notes_on_the_results": {"warnings": ["The slab of SnO₂ carries a field, by which its levels are put 0.25 eV lower at the interface than in its middle. The values are less sure for that.", "Alone, the slab of CuRhO₂ carries a field, by which its bare levels were moved 0.13 eV.", "Alone, the slab of CuRhO₂ has states deep in its gap, as a face that isn't fully reconstructed does. Its bare levels, the dipole and the work may therefore be far from a real surface's, and so may the line-up where the crystals hardly bond.", "In r²SCAN's narrower gaps the two crystals' bands overlap, so charge that passes between them may make the offsets too small.", "The joined cell has rearranged, moving an atom of O in SnO₂ by 1.7 Å, and another search could end elsewhere.", "The crystals have begun to react or mix, and the values include that. These atoms have lost at least half of their shortest bonds to their own crystal, and are bonded to the other: 1 O of SnO₂ (from Sn to Cu).", "Alone, the slab of CuRhO₂ has rearranged, moving an atom of O by 2.4 Å. Its bare levels are that slab's, and the work is measured against it.", "The joined cell is the search's own, and wasn't started again from the lower bare film, so it may not be the lowest. A lower one would have a higher work, and could have another line-up and dipole.", "The comparison with measurements had each search's own bare slabs and joined cell, so it doesn't test a work that is found this way."]}, "run_times": ["structure search with the learned potential PET-MAD and D3 (76 atoms): 159 s on 16 vCPUs (Intel Xeon).", "r²SCAN+rVV10 potentials and edges of a bulk crystal in our DFT code, 2 runs (4 to 6 atoms): 6 to 7 s each on 16 vCPUs (AMD EPYC, Intel Xeon).", "HSE06 band edges of a bulk crystal in our DFT code, 2 runs (4 to 6 atoms): 5 to 7 s each on 16 vCPUs (AMD EPYC).", "r²SCAN+rVV10 relaxation of a slab in our DFT code, 3 runs (36 to 76 atoms): 48 to 220 s each on 16 vCPUs (AMD EPYC).", "r²SCAN+rVV10 single point of a slab in our DFT code, 3 runs (36 to 76 atoms): 34 to 96 s each on 16 vCPUs (AMD EPYC).", "r²SCAN+rVV10 relaxation of the film that starts from the table's slab in our DFT code (40 atoms): 97 s on 16 vCPUs (Intel Xeon).", "r²SCAN+rVV10 single point of the film that starts from the table's slab in our DFT code (40 atoms): 33 s on 16 vCPUs (Intel Xeon).", "HSE06 band edges of SnO₂, at listed points and over the zone, in our DFT code (6 atoms): 7 s on 16 vCPUs (AMD EPYC).", "HSE06 band edges of CuRhO₂, at listed points and over the zone, in our DFT code (4 atoms): 11 s on 16 vCPUs (AMD EPYC)."]}